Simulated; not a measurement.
{"subject": "a clean grain boundary", "material": "TiN (rock salt)", "boundary": "Σ3 (55-7)/(-1-13)[1-10] asymmetric tilt boundary", "method": "Plane-wave PAW DFT in our DFT code, at 0 K, without vibrations or spin–orbit coupling. The cell is a periodic bicrystal of 122 atoms, with two equivalent boundaries about 13 Å apart. r²SCAN relaxed its atoms (to 0.01 eV/Å, from a shaken start in place of the program's test for saddles) and its third vector, with the other two held at r²SCAN's bulk lattice. The boundary's energy is the bicrystal's excess over the perfect crystal, on the same k-points in the plane. The work of separation is the energy to part one boundary into two faces in 2 times its repeat, so it has no plastic work and no larger reconstruction. The faces are as the cut leaves them, and may keep part of the boundary. They may also be rough, or rebuild within that repeat as they relax. r²SCAN relaxed the faces on a coarser mesh, and their energy is on one as fine as the bicrystal's. Wherever its k-points in the plane aren't the bicrystal's, the work counts from a further single point of the bicrystal on them. The values in PBEsol and RPBE are single points on r²SCAN's structures, scaled evenly to each method's own bulk volume. The bicrystal's mesh has 80 k-points, a Gaussian smearing of 0.15 eV is extrapolated to none, and the smooth cutoff's middle is 510 eV in r²SCAN, 480 eV in PBEsol and 480 eV in RPBE. The search for lower electronic states was on for these energies.", "search": "Potentials only proposed the structures. 3,380 trials, many with annealing, varied the grains' slide and the boundary's number of atoms, in repeats of up to 2 coincidence cells, at the crystal's own composition. Most ran on the learned potential NEP89, and the learned potential PET-MAD ranked the best. The first two searches, which were independent, ended on the same energy. r²SCAN relaxed 5 candidates, and this is the lowest that ended soundly, or the simplest within 0.003 J/m² plus 0.7% of it. The cut is the weaker in r²SCAN of the two weakest that the potential found in 859 trials, in the boundary's own repeat and a larger one. It tried flat and wavy cuts, and others from annealing which side each atom goes to, on a fitted count of broken bonds.", "lab_check": "Our energies of conducting compounds' boundaries have no lab check, as we found no usable measurement.", "our_tests": "These are of samples from all our crystals. Of 62 boundaries searched again, about three times as long and from other seeds, 4 fell by 3 to 5% in energy and no other by over 1%. In 30, grains 1.7 times as thick changed the energy by 1.3% on average (at most 6.5%), and the excess volume by 0.03 Å (10% of its mean). Relaxing 13 again, with no symmetry and the program's own tolerances and test for saddles, left 12 within 0.5%, while one grain of the other transformed. On six, VASP's r²SCAN was within 3% of our DFT code's in the work of separation, and in the energy within 4%, or 0.003 J/m² for a twin of 0.02.", "doubts": ["Its work of separation is an upper bound, as a larger repeat or a further search may find a weaker cut."], "geometry": {"disorientation_deg": 60, "lower_grain's_directions": {"x": "[1-10]", "y": "[-7 -7 -10]"}, "r²SCAN_lattice_constants_A": [4.232, 4.232, 4.232], "in_series": ["the misorientation of the (111) twin, on other planes through [1-10], at 80.0° (the plane's inclination to (111))"]}, "boundary_energy_J_m2": {"r²SCAN": 2.512, "PBEsol": 2.586, "RPBE": 2.207}, "work_of_separation_J_m2": {"r²SCAN": 2.95, "PBEsol": 3.14, "RPBE": 2.09}, "agreement": "The methods agree on the sign of the boundary's energy, and span 15% of r²SCAN's value. The methods agree on the sign of the work of separation, and span 36% of r²SCAN's value.", "r²SCAN_plain_faces": {"about": "r²SCAN relaxed the perfect crystal's slab, 14 Å thick or more and in its smallest repeat, at the flat cut on this plane that the potential found weakest. Where the grains' planes differ, it's the mean of their two slabs. They weren't rebuilt, and here lie well above the faces that the boundary's own cut leaves. The work to those faces is the work of that cleaving less the boundary's energy.", "work_of_cleaving_the_perfect_crystal_J_m2": 5.92, "work_of_separation_to_those_faces_J_m2": 3.41}, "r²SCAN_form": {"about": "A bond joins unlike atoms within 2.64 Å, so any between like atoms go uncounted. An atom is disturbed if its nearest shells, of twelve or more atoms, lie, as a root mean square, over a tenth of the shortest bond from their places in either grain. A hole's radius is the distance from its middle to the nearest nucleus. Counts are for one boundary.", "excess_volume_A3_per_A2": 0.41, "repeat_in_coincidence_cells": 1, "repeat's_area_A2": 44.6, "the_boundary's_plane_is": "no mirror or glide plane", "disturbed_atoms_per_nm2": 49.4, "net_bonds_missing_per_nm2": 9.0, "bonds_cut_in_separation_per_nm2": 26.9, "shortest_distances_A": {"bicrystal": {"N–N": 2.41, "N–Ti": 1.98, "Ti–Ti": 2.51}, "bulk": {"N–N": 2.99, "N–Ti": 2.12, "Ti–Ti": 2.99}}, "roomiest_hole's_radius_A": {"bicrystal": 1.91, "bulk": 1.83}}, "r²SCAN_sites": {"about": "The 12 most disturbed of the boundary's unlike sites, and then the bulk's.", "columns": ["element", "height_over_the_boundary_A", "in_each_repeat", "bonds", "shortest_bond_A", "mean_bond_A", "voronoi_volume_A3", "bader_charge_e"], "rows": [["N", 0.89, 1, 6, 2.18, 2.25, 11.9, -1.74], ["N", -0.38, 1, 6, 2.18, 2.24, 11.8, -1.75], ["Ti", 0.23, 1, 6, 2.16, 2.23, 11.8, 1.65], ["N", 0.14, 1, 5, 1.98, 2.07, 9.8, -1.61], ["Ti", 0.64, 1, 5, 1.99, 2.1, 10.2, 1.53], ["Ti", -0.54, 1, 5, 2.01, 2.1, 10.4, 1.62], ["Ti", 1.92, 1, 5, 1.99, 2.09, 10.4, 1.55], ["N", -1.14, 1, 5, 2.0, 2.08, 10.1, -1.63], ["Ti", -1.8, 1, 5, 2.0, 2.1, 10.3, 1.57], ["N", 1.22, 1, 5, 1.98, 2.09, 10.2, -1.63], ["N", 1.09, 1, 6, 2.03, 2.14, 9.6, -1.78], ["Ti", 1.46, 1, 7, 2.16, 2.21, 9.9, 1.86], ["Ti", "bulk", null, 6, 2.12, 2.12, 9.5, 1.83], ["N", "bulk", null, 6, 2.12, 2.12, 9.5, -1.83]]}, "r²SCAN_other_forms": [{"repeat_in_coincidence_cells": 2, "boundary_energy_J_m2": 2.558, "excess_volume_A3_per_A2": 0.62}, {"repeat_in_coincidence_cells": 1, "boundary_energy_J_m2": 2.583, "excess_volume_A3_per_A2": 0.8}], "r²SCAN_structure": {"about": "The relaxed bicrystal, in Cartesian Å. One boundary lies at z = 13.38, and the other at about 0.", "cell": [[2.993, 0.0, 0.0], [-1.496, 14.888, 0.0], [0.0, 2.439, 26.769]], "atoms": ["Ti 0.00 12.20 0.07", "N 0.00 3.64 0.17", "N 0.00 8.57 0.68", "Ti 0.00 0.13 0.85", "Ti 1.50 2.69 1.06", "Ti 0.00 5.26 1.41", "N 1.50 11.46 1.44", "N 0.00 13.93 1.73", "Ti 1.50 7.87 2.10", "N 0.00 1.64 2.17", "Ti 0.00 10.38 2.31", "N 1.50 4.22 2.54", "Ti 1.50 12.93 2.79", "N 0.00 6.76 3.01", "Ti 1.50 0.59 3.28", "N 1.50 9.35 3.45", "Ti 0.00 3.14 3.62", "N 0.00 11.86 3.87", "Ti 1.50 5.72 4.03", "N 1.50 14.42 4.32", "Ti 0.00 8.28 4.53", "N 1.50 2.12 4.72", "Ti 1.50 10.80 4.93", "N 0.00 4.66 5.12", "Ti 0.00 13.39 5.38", "N 1.50 7.21 5.57", "Ti 0.00 1.06 5.77", "N 0.00 9.78 6.01", "Ti 1.50 3.61 6.19", "N 1.50 12.32 6.42", "Ti 0.00 6.15 6.63", "N 0.00 14.89 6.84", "Ti 1.50 8.73 7.06", "N 0.00 2.57 7.27", "Ti 0.00 11.28 7.49", "N 1.50 5.11 7.68", "Ti 1.50 13.83 7.92", "N 0.00 7.68 8.11", "Ti 1.50 1.50 8.31", "N 1.50 10.23 8.57", "Ti 0.00 4.09 8.76", "N 0.00 12.77 8.97", "Ti 1.50 6.61 9.16", "N 1.50 15.35 9.37", "Ti 0.00 9.17 9.65", "N 1.50 3.03 9.82", "Ti 1.50 11.74 10.07", "N 0.00 5.53 10.24", "Ti 0.00 14.30 10.41", "N 1.50 8.13 10.68", "Ti 0.00 1.96 10.90", "N 0.00 10.66 11.15", "Ti 1.50 4.51 11.37", "N 1.50 13.25 11.52", "Ti 0.00 7.02 11.58", "N 0.00 15.85 11.96", "N 0.00 3.43 12.25", "Ti 1.50 9.62 12.28", "Ti 0.00 12.20 12.63", "Ti 1.50 14.75 12.84", "N 1.50 6.32 13.01", "N 1.50 11.25 13.52", "Ti 1.50 2.69 13.62", "Ti 0.00 7.60 14.02", "N 0.00 14.06 14.27", "N 1.50 8.89 14.47", "N 0.00 3.93 14.61", "Ti 0.00 10.42 14.85", "Ti 1.50 5.27 14.98", "Ti 1.50 15.26 15.30", "N 1.50 1.72 15.73", "N 0.00 6.62 15.75", "N 1.50 11.61 15.91", "Ti 0.00 12.94 16.29", "Ti 0.00 3.03 16.38", "Ti 1.50 8.01 16.44", "N 0.00 9.37 17.00", "N 1.50 4.39 17.02", "N 1.50 14.29 17.04", "Ti 0.00 5.74 17.62", "Ti 1.50 10.68 17.68", "Ti 0.00 15.67 17.72", "N 1.50 7.09 18.31", "N 0.00 12.05 18.31", "N 0.00 2.14 18.33", "Ti 1.50 13.41 18.90", "Ti 1.50 3.49 18.97", "Ti 0.00 8.43 18.98", "N 0.00 4.83 19.59", "N 1.50 9.80 19.59", "N 0.00 14.75 19.60", "Ti 1.50 6.19 20.19", "Ti 1.50 16.11 20.23", "Ti 0.00 11.14 20.27", "N 1.50 2.58 20.86", "N 1.50 12.49 20.87", "N 0.00 7.53 20.87", "Ti 1.50 8.90 21.47", "Ti 0.00 13.84 21.49", "Ti 0.00 3.92 21.56", "N 1.50 15.19 22.12", "N 1.50 5.28 22.15", "N 0.00 10.23 22.15", "Ti 0.00 16.55 22.74", "Ti 0.00 6.64 22.78", "Ti 1.50 11.58 22.84", "N 0.00 3.04 23.42", "N 0.00 12.94 23.43", "N 1.50 7.96 23.45", "Ti 0.00 9.31 24.02", "Ti 1.50 14.30 24.08", "Ti 1.50 4.39 24.17", "N 0.00 5.71 24.55", "N 1.50 10.71 24.70", "N 0.00 15.61 24.73", "Ti 1.50 16.96 25.15", "Ti 0.00 12.05 25.48", "Ti 1.50 6.91 25.61", "N 1.50 13.40 25.85", "N 0.00 8.43 25.99", "N 1.50 3.27 26.19", "Ti 1.50 9.72 26.44"]}, "notes_on_the_results": {"doubts": ["In r²SCAN, PBEsol and RPBE the cleaved cell is spin-polarised."]}, "run_times": ["search for the boundary's low forms, on the learned potential NEP89 (in LAMMPS) and the learned potential PET-MAD, 4 runs: 1,226 to 1,708 s each on 16 vCPUs (AMD EPYC, Intel Xeon).", "r²SCAN relaxation of the bulk, in our DFT code (2 atoms): 16 s on 16 vCPUs (AMD EPYC).", "r²SCAN relaxation of one form of the boundary, with single points of it and of the perfect crystal, in our DFT code, 4 runs (118 to 124 atoms): 397 to 1,725 s each on 16 vCPUs (AMD EPYC, Intel Xeon).", "r²SCAN relaxation of one form of the boundary, with single points of it and of the perfect crystal, in our DFT code (248 atoms): 1,540 s on 32 vCPUs (AMD EPYC 9755).", "r²SCAN single points of the bicrystal and the perfect crystal, in our DFT code (122 atoms): 5,234 s on 32 vCPUs (Intel Xeon).", "search for the weakest cut, on the learned potential PET-MAD, 2 runs (122 to 244 atoms): 119 to 227 s each on 16 vCPUs (AMD EPYC).", "r²SCAN relaxation and single point of the cleaved cell, in our DFT code, 2 runs (122 atoms): 4,587 to 9,931 s each on 32 vCPUs (AMD EPYC, Intel Xeon).", "search for the weakest cut, by annealing on broken bonds and then on the learned potential PET-MAD, 2 runs (122 to 244 atoms): 441 to 445 s each on 16 vCPUs (AMD EPYC, Intel Xeon).", "r²SCAN relaxation and single point of the cleaved cell, in our DFT code, 3 runs (66 to 244 atoms): 117 to 476 s each on one H100.", "r²SCAN single point of the bicrystal, on the k-points of its wider cleaved cell, in our DFT code (122 atoms): 84 s on one H100.", "PBEsol relaxation of the bulk, in our DFT code (2 atoms): 14 s on 16 vCPUs (AMD EPYC).", "PBEsol single points of the bicrystal and the perfect crystal, in our DFT code (122 atoms): 44 s on one H100.", "PBEsol single point of the cleaved cell, in our DFT code (244 atoms): 122 s on one H100.", "PBEsol single point of the bicrystal, on the k-points of its wider cleaved cell, in our DFT code (122 atoms): 52 s on one H100.", "RPBE relaxation of the bulk, in our DFT code (2 atoms): 17 s on 16 vCPUs (AMD EPYC).", "RPBE single points of the bicrystal and the perfect crystal, in our DFT code (122 atoms): 44 s on one H100.", "RPBE single point of the cleaved cell, in our DFT code (244 atoms): 84 s on one H100.", "RPBE single point of the bicrystal, on the k-points of its wider cleaved cell, in our DFT code (122 atoms): 56 s on one H100.", "r²SCAN single points of the bicrystal and the perfect crystal, in our DFT code, 2 runs (118 to 248 atoms): 95 to 181 s each on one H100.", "search for the perfect crystal's weakest flat cut, on the learned potential PET-MAD (66 atoms): 48 s on 8 vCPUs (AMD EPYC).", "r²SCAN relaxation and single point of the cleaved cell, in our DFT code (22 atoms): 1,791 s on 8 vCPUs (Intel Xeon)."]}